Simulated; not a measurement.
{"formula": "Cs2KScSb2", "space_group": "Ibam", "property": "Bader charges", "method": {"name": "r²SCAN+rVV10, with Bader's analysis of the density", "program": "our DFT code", "known_error": "In our tests on over 100 crystals, our DFT code's and VASP's mean charges of an element differed by 0.01 e in the median, and by about 0.3 e at most, in perchlorates, where our DFT code's match a calculation with all the electrons."}, "notes": ["A Bader charge is not an oxidation state: in a salt it's usually smaller, and in an alloy it also counts how the atoms share the space.", "Our own script averages the atoms' charges, and gives any maximum of the density on a bond between two like atoms of a non-metal or metalloid to those atoms.", "The values leave out spin–orbit coupling.", "The remaining notes are on the crystal's structure and ground state.", "The gap in r²SCAN+rVV10 is typically 20 to 30% too narrow, by our tests."], "values": {"mean_charges_e": {"Cs": 0.7, "K": 0.72, "Sc": 1.56, "Sb": -1.84}, "mean_basin_volumes_Å3": {"Cs": 44.7, "K": 22.9, "Sc": 14.4, "Sb": 61.9}}, "structure": {"cell": {"a": 7.991, "b": 17.028, "c": 7.439}, "sites": [["Cs", "8j", 0.232, 0.1788, 0], ["K", "4a", 0, 0, 0.25], ["Sc", "4b", 0.5, 0, 0.25], ["Sb", "8j", 0.1934, 0.4064, 0]], "relaxed_in": "r²SCAN+rVV10", "starting_structure": "a guess, made by putting other elements into another crystal's structure, and relaxing or resizing it with learned potentials"}, "ground_state": {"method": "r²SCAN+rVV10", "program": "our DFT code", "energy_above_hull_meV_per_atom": 0, "magnetic_order": "none"}, "run_times": {"this_property": ["Our DFT code, r²SCAN+rVV10 single point with Bader charges (12 atoms, 75 k-points): 88 s on 4 vCPUs (Intel Xeon)."]}}